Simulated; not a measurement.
{"material": "P-1 In₄Sn₃O₁₂(001) on Cc Cu₂GeS₃(010)", "family": "junctions of semiconductors and insulators", "design": {"substrate": "Cu2GeS3", "film": "In4Sn3O12", "fit": 1}, "method": "One abrupt interface between two stoichiometric slabs in vacuum, at 0 K, with the film strained to the substrate. Indices are on the axes of each space group's standard setting. Each crystal was relaxed beforehand in r²SCAN+rVV10 in VASP. The learned potential PET-MAD ranked its faces and endings, and with D3 chose the arrangement, and but for magnetic metals and some other magnets set the film's thinning and inner displacements and each slab's far face, which DFT holds as they are. r²SCAN+rVV10 in our DFT code (PAW, 480 eV, dipole correction) relaxed up to 6 Å on each side of the interface, and the same atoms of each slab alone, for up to three pairs of endings. The values are those of the pair with the highest work of separation less the cost of its two cuts, which is the potential's less what the bare slabs gain in DFT. Band edges are those of the unstrained bulk crystals in HSE06, plus any spin–orbit shift from r²SCAN in VASP, lined up by the atoms' potentials in each slab's middle, and followed to the interface along any field there.", "check_against_measurements": {"summary": "The valence offsets were compared with published measurements on 103 pairs, whatever face was measured, and the conduction offsets on 40, many of them derived from measured gaps. They were 0.91 and 0.93 eV off (root mean square). Half of the valence offsets were within 0.38 eV, but 19 missed by over 1 eV, and the worst by 3.9 eV. Sorted afterwards, those with a face that is said to be made neutral by a partly filled plane, or with a warning of a field, did no better than predicting no change, and those with a gap of over 6 eV were about 1.2 eV off. The work and the dipole are unchecked. About a fifth of the library was added after this comparison: most of its magnets, ordered alloys and semimetals, every crystal of over 24 atoms, and those with Pr, Nd or a noble gas.", "properties": {"valence offset": {"bar": "missed, with a mean error in a change of 0.92 eV, against a bar of 0.35 and 1.76 for predicting no change", "least_change_taken_as_resolved": "0.95 eV"}, "conduction offset": {"bar": "missed, with a mean error in a change of 0.70 eV, against a bar of 0.35 and 1.42 for predicting no change", "least_change_taken_as_resolved": "0.95 eV"}}}, "known_limit": "Our DFT code often warns that a k-mesh, which is shifted off Γ, lacks the crystal's symmetry. For 107 bulk crystals with that warning, the HSE06 gaps were within 0.1 eV of VASP's. Its effect on the slabs is untested.", "warnings": ["Only those faces of In₄Sn₃O₁₂ that have small cells were tried, so it may have one of lower energy.", "In₄Sn₃O₁₂ is an ordered cell, which stands for a crystal whose mixed atoms are usually disordered.", "Nothing tests how far the two crystals would react in time, or whether this interface could be grown. Other faces, endings or oxygen contents can give very different values."], "caution": "Some of these results are doubtful; see the notes after them.", "substrate": {"formula": "Cu2GeS3", "space_group": "Cc", "lattice_lengths_A": [6.401, 11.17, 6.419], "face": "(010)", "cells_in_the_ending": 1, "outer_planes_before_relaxing": "CuGeS₂, Cu₂S₂ at 1.9 Å", "on_the_relaxed_bare_face": "each element's outermost atom lies at a depth of 0.0 Å for S, 0.7 Å for Ge and 0.8 Å for Cu", "hse06_gap_eV": 1.23, "r2scan_rvv10_gap_without_spin_orbit_coupling_eV": 0.46, "spin_orbit_coupling_included": true, "bare_ionisation_energy_eV": 5.76, "bare_electron_affinity_eV": 4.53}, "film": {"formula": "In4Sn3O12", "space_group": "P-1", "lattice_lengths_A": [6.178, 6.266, 12.492], "face": "(001)", "cells_in_the_ending": 1, "outer_planes_before_relaxing": "InO₂, SnO at 0.7 Å, O at 1.5 Å, InO at 1.9 Å", "on_the_relaxed_bare_face": "each element's outermost atom lies at a depth of 0.0 Å for O, 0.4 Å for In and 1.2 Å for Sn", "note": "The lattice lengths are the unstrained crystal's, and the bare levels the strained film's.", "hse06_gap_eV": 2.78, "r2scan_rvv10_gap_without_spin_orbit_coupling_eV": 1.78, "spin_orbit_coupling_included": true, "bare_ionisation_energy_eV": 8.24, "bare_electron_affinity_eV": 5.46}, "fit": "2 cells of In₄Sn₃O₁₂(001) on 2 of Cu₂GeS₃(010), with [010] along [100], in 77.7 Å² and 248 atoms; the film is strained by +2.3% and −0.7% in the plane and −0.9% along its normal", "values": {"valence_offset_eV": -2.57, "conduction_offset_eV": -1.02, "work_of_separation_J_per_m2": 1.13, "shortest_distance_across_A": 1.8, "interface_dipole_eV": -0.09, "alignment": "staggered (type II), with the lower conduction edge in In₄Sn₃O₁₂ and the higher valence edge in Cu₂GeS₃"}, "standard_errors": {"valence_offset_eV": 0.2, "conduction_offset_eV": 0.2, "interface_dipole_eV": 0.2}, "definitions": {"valence_offset_eV": "The film's valence edge less the substrate's.", "conduction_offset_eV": "The film's conduction edge less the substrate's.", "work_of_separation_J_per_m2": "The energy to part the interface into two relaxed slabs, with the film still strained.", "shortest_distance_across_A": "The shortest distance between an atom of the substrate and one of the film.", "interface_dipole_eV": "How far joining raises the film's levels against the substrate's, from where a common vacuum level puts them.", "standard_errors": "Rough allowances for tied endings, a field in a slab, charge in r²SCAN's bands or a semimetal's gap on the k-mesh. They aren't statistical, and leave out the method's own error."}, "search": ["the learned potential PET-MAD, with D3's dispersion, relaxed 48 placings of 3 pairs of endings, and has a work of separation of 1.23 J/m² for this one", "Cu₂GeS₃ ends, before relaxing and in one cell of its face, in CuGeS₂, Cu₂S₂ at 1.9 Å", "In₄Sn₃O₁₂ ends, before relaxing and in one cell of its face, in InO₂, SnO at 0.7 Å, O at 1.5 Å, InO at 1.9 Å"], "other_endings": ["in the same DFT with In₄Sn₃O₁₂ ending in SnO₂, InO at 0.6 Å, O at 1.4 Å, InO at 1.9 Å, which ranks 0.05 J/m² behind: valence offset −2.52 eV, conduction offset −0.97 eV, dipole −0.20 eV and work of separation 0.96 J/m², with a bare ionisation energy of 8.09 eV for In₄Sn₃O₁₂ and O–Ge nearest across (its joined cell's furthest atom, of O, moved 0.91 Å; less sure, for a field in a slab and charge in r²SCAN's own bands)", "in the same DFT with In₄Sn₃O₁₂ ending in InO, O at 0.5 Å, SnO at 1.3 Å, InO₂ at 1.9 Å (the cut goes through a plane of InO₂, and leaves it partly filled, with InO), which ranks 0.34 J/m² behind: valence offset −2.62 eV, conduction offset −1.07 eV, dipole +0.08 eV and work of separation 0.83 J/m², with a bare ionisation energy of 8.47 eV for In₄Sn₃O₁₂ and O–S nearest across (its joined cell's furthest atom, of Cu, moved 0.71 Å; less sure, for a field in a slab and charge in r²SCAN's own bands)"], "bonding": "shortest distance across 1.80 Å (O–Ge, the film's atom first); contacts within 1.17 times their covalent radii and 0.7 Å of both atoms' shortest: O–Ge 3.9 per nm² at 1.80–1.98 Å, O–Cu 1.3 per nm² at 2.32 Å, In–S 2.6 per nm² at 2.50–2.60 Å, Sn–S 1.3 per nm² at 2.54 Å", "structure": {"cell_A": [[6.401, 0.0, 0.0], [-2.209, 12.135, 0.0], [0.0, 0.0, 60.48]], "symbols": "S S Cu Ge S Cu Cu S Ge Cu S S S S Cu Ge S Cu Cu S Ge Cu S S S S Cu Ge S Cu Cu S Ge Cu S S S S Cu Ge S Cu Cu S Ge Cu S S S S Cu Ge S Cu Cu S Ge Cu S S S S Cu Ge S Cu Cu S Ge Cu S S S S Cu Ge S Cu Cu S Ge Cu S S S S Cu Ge S Cu Cu S Ge Cu S S O O In Sn O O In O O Sn O O In O In O Sn O O O O Sn O In O In O O Sn O O In O O Sn In O O O O In Sn O O In O O Sn O O In O In O Sn O O O O Sn O In O In O O Sn O O In O O Sn In O O O O In Sn O O In O O Sn O O In O In O Sn O O O O Sn O In O In O O Sn O O In O O Sn In O O O O In Sn O O In O O Sn O O In O In O Sn O O O O Sn O In O In O O Sn O O In O O Sn In O O", "substrate_atoms": 96, "positions_from_the_learned_potential_A": [[4.35, 5.29, 7.53], [0.08, 2.34, 7.62], [2.52, 6.31, 8.32], [4.62, 3.26, 8.21], [3.25, 2.24, 9.58], [5.27, 6.01, 9.52], [1.08, 2.99, 9.6], [1.06, 5.29, 9.67], [2.18, 5.94, 11.45], [4.25, 3.04, 11.48], [4.3, 5.33, 11.48], [0.01, 2.22, 11.5], [1.05, 5.26, 13.35], [3.25, 2.28, 13.37], [-1.1, 6.07, 13.38], [1.14, 2.92, 13.4], [0.02, 2.26, 15.19], [2.13, 6.07, 15.2], [4.28, 3.03, 15.24], [4.27, 5.3, 15.25], [-1.01, 5.95, 17.04], [1.05, 3.03, 17.06], [1.1, 5.31, 17.07], [3.2, 2.22, 17.09], [4.25, 5.26, 18.93], [0.05, 2.28, 18.95], [2.1, 6.07, 18.96], [4.34, 2.92, 18.99], [3.22, 2.26, 20.77], [-1.07, 6.07, 20.78], [1.08, 3.03, 20.83], [1.07, 5.3, 20.84], [2.19, 5.95, 22.62], [4.25, 3.03, 22.65], [4.3, 5.31, 22.65], [-0.0, 2.22, 22.68], [1.1, 5.29, 24.53], [3.17, 2.23, 24.51], [-1.07, 6.05, 24.53], [1.08, 2.92, 24.59], [-0.21, 2.12, 26.22], [2.37, 6.16, 26.28], [4.08, 2.95, 26.46], [4.42, 5.17, 26.39], [-0.63, 5.89, 28.0], [1.05, 3.23, 27.57], [1.43, 5.29, 28.14], [2.87, 2.24, 28.27], [0.04, 11.36, 7.53], [2.18, 8.4, 7.62], [0.43, 0.24, 8.32], [0.31, 9.33, 8.21], [-1.05, 8.31, 9.58], [0.96, 12.07, 9.52], [3.18, 9.05, 9.6], [3.16, 11.35, 9.67], [-2.13, 12.01, 11.45], [-0.05, 9.11, 11.48], [-0.01, 11.39, 11.48], [2.11, 8.29, 11.5], [3.14, 11.33, 13.35], [-1.05, 8.34, 13.37], [0.99, 12.13, 13.38], [3.23, 8.98, 13.4], [2.12, 8.33, 15.19], [-2.18, 12.13, 15.2], [-0.02, 9.1, 15.24], [-0.03, 11.36, 15.25], [1.08, 12.02, 17.04], [3.14, 9.1, 17.06], [3.19, 11.38, 17.07], [-1.1, 8.29, 17.09], [-0.06, 11.33, 18.93], [2.15, 8.34, 18.95], [-2.21, 12.13, 18.96], [0.03, 8.98, 18.99], [-1.08, 8.33, 20.77], [1.02, 12.13, 20.78], [3.18, 9.1, 20.83], [3.17, 11.36, 20.84], [-2.12, 12.02, 22.62], [-0.06, 9.1, 22.65], [-0.01, 11.38, 22.65], [2.1, 8.29, 22.68], [3.07, 11.29, 24.47], [-1.0, 8.33, 24.51], [0.84, 12.07, 24.71], [3.3, 8.99, 24.56], [2.27, 8.42, 26.41], [4.12, 11.95, 26.38], [0.16, 9.24, 26.24], [-0.13, 11.4, 26.64], [2.86, 0.02, 28.78], [3.59, 9.49, 27.96], [2.9, 11.66, 28.26], [-0.8, 8.16, 28.03], [2.98, 2.76, 52.95], [2.95, 11.58, 52.65], [4.13, 1.21, 52.55], [-1.66, 12.0, 51.78], [-0.03, 1.78, 52.16], [0.34, 11.87, 51.63], [1.99, 10.07, 51.32], [4.24, 10.34, 50.75], [4.19, 1.84, 50.49], [-0.27, 2.48, 50.25], [1.63, 3.13, 49.9], [0.58, 0.63, 49.79], [2.8, 0.63, 49.52], [2.06, 11.16, 49.3], [4.03, 11.24, 48.46], [5.77, 3.1, 48.33], [0.97, 9.85, 47.98], [3.06, 1.91, 47.87], [-0.23, 11.49, 47.84], [6.02, 0.64, 46.86], [2.72, 10.22, 46.84], [4.82, 2.27, 46.74], [1.21, 2.98, 46.29], [1.72, 0.87, 46.22], [3.71, 0.93, 45.47], [3.06, 11.45, 45.15], [-1.16, 11.53, 44.88], [5.26, 2.99, 44.83], [-0.32, 9.73, 44.39], [1.64, 10.29, 44.0], [1.5, 1.82, 43.78], [3.73, 1.99, 43.59], [5.35, 0.39, 43.26], [-0.76, 10.48, 42.52], [0.85, 0.36, 42.47], [1.95, 11.05, 41.98], [2.88, 0.6, 41.83], [4.0, 3.03, 41.81], [3.84, 11.54, 40.91], [0.76, 1.82, 40.9], [-0.5, 3.51, 40.75], [2.8, 2.07, 40.26], [1.09, 10.15, 40.22], [4.7, 2.04, 39.47], [6.32, 0.44, 39.14], [2.15, 0.6, 38.95], [-1.31, 10.35, 38.73], [0.66, 10.9, 38.34], [2.58, 11.56, 37.9], [2.6, 3.03, 37.86], [4.78, 3.12, 37.59], [-0.06, 1.49, 37.26], [1.93, 1.56, 36.51], [0.23, 11.59, 36.44], [5.24, 0.16, 35.99], [4.02, 10.41, 35.9], [4.03, 1.79, 35.87], [1.72, 3.03, 34.79], [0.57, 0.54, 34.82], [-0.64, 10.81, 34.78], [2.1, 11.52, 34.39], [3.85, 3.3, 34.3], [-0.6, 3.33, 33.44], [0.94, 1.72, 33.12], [3.27, 1.85, 32.81], [-0.17, 11.57, 32.87], [1.78, 12.12, 32.48], [5.99, 0.38, 31.96], [2.34, 10.25, 32.18], [-1.57, 10.6, 31.52], [1.21, 2.51, 31.11], [3.62, 0.55, 30.51], [3.2, 2.61, 30.77], [-0.17, 1.15, 29.95], [5.14, 2.86, 30.27], [-0.86, 11.72, 29.72], [1.88, 8.83, 52.95], [4.06, 5.51, 52.65], [3.03, 7.28, 52.55], [-0.56, 5.93, 51.78], [-1.13, 7.85, 52.16], [1.44, 5.81, 51.63], [3.1, 4.0, 51.32], [5.35, 4.27, 50.75], [3.09, 7.91, 50.49], [-1.38, 8.55, 50.25], [0.52, 9.2, 49.9], [-0.52, 6.69, 49.79], [1.69, 6.69, 49.52], [3.17, 5.1, 49.3], [5.13, 5.17, 48.46], [4.67, 9.17, 48.33], [2.08, 3.78, 47.98], [1.96, 7.98, 47.87], [0.87, 5.42, 47.84], [4.92, 6.7, 46.86], [3.83, 4.15, 46.84], [3.71, 8.34, 46.74], [0.1, 9.04, 46.29], [0.62, 6.94, 46.22], [2.61, 7.0, 45.47], [4.17, 5.38, 45.15], [-0.06, 5.46, 44.88], [4.16, 9.06, 44.83], [0.78, 3.66, 44.39], [2.75, 4.22, 44.0], [0.4, 7.88, 43.78], [2.63, 8.06, 43.59], [4.24, 6.46, 43.26], [0.34, 4.41, 42.52], [-0.26, 6.42, 42.47], [3.05, 4.99, 41.98], [1.78, 6.67, 41.83], [2.9, 9.09, 41.81], [4.94, 5.47, 40.91], [-0.34, 7.89, 40.9], [-1.61, 9.58, 40.75], [1.7, 8.14, 40.26], [2.2, 4.08, 40.22], [3.6, 8.1, 39.47], [5.21, 6.5, 39.14], [1.04, 6.67, 38.95], [-0.2, 4.28, 38.73], [1.76, 4.83, 38.34], [3.68, 5.5, 37.9], [1.5, 9.09, 37.86], [3.68, 9.18, 37.59], [-1.16, 7.56, 37.26], [0.82, 7.62, 36.51], [1.33, 5.52, 36.44], [4.13, 6.22, 35.99], [5.12, 4.35, 35.9], [2.93, 7.86, 35.87], [0.56, 9.16, 34.87], [-0.49, 6.56, 34.86], [0.49, 4.68, 34.76], [3.2, 5.38, 34.35], [2.7, 9.41, 34.31], [-1.72, 9.5, 33.43], [-0.27, 7.88, 33.28], [1.94, 7.82, 32.98], [0.9, 5.32, 32.75], [2.8, 6.02, 32.46], [4.78, 6.64, 32.21], [3.58, 4.29, 31.81], [-0.62, 4.46, 31.5], [-0.09, 8.82, 31.21], [2.55, 6.88, 30.57], [1.9, 8.71, 31.04], [4.71, 7.51, 30.28], [3.66, 9.33, 30.17], [5.25, 5.58, 29.69]], "relaxed_positions_A": [[4.35, 5.29, 7.53], [0.08, 2.34, 7.62], [2.52, 6.31, 8.32], [4.62, 3.26, 8.21], [3.25, 2.24, 9.58], [5.27, 6.01, 9.52], [1.08, 2.99, 9.6], [1.06, 5.29, 9.67], [2.18, 5.94, 11.45], [4.25, 3.04, 11.48], [4.3, 5.33, 11.48], [0.01, 2.22, 11.5], [1.05, 5.26, 13.35], [3.25, 2.28, 13.37], [-1.1, 6.07, 13.38], [1.14, 2.92, 13.4], [0.02, 2.26, 15.19], [2.13, 6.07, 15.2], [4.28, 3.03, 15.24], [4.27, 5.3, 15.25], [-1.01, 5.95, 17.04], [1.05, 3.03, 17.06], [1.1, 5.31, 17.07], [3.2, 2.22, 17.09], [4.25, 5.26, 18.93], [0.05, 2.28, 18.95], [2.1, 6.07, 18.96], [4.34, 2.92, 18.99], [3.22, 2.26, 20.77], [-1.07, 6.07, 20.78], [1.08, 3.03, 20.83], [1.07, 5.3, 20.84], [2.19, 5.95, 22.62], [4.25, 3.03, 22.65], [4.3, 5.31, 22.65], [-0.0, 2.22, 22.68], [1.11, 5.29, 24.54], [3.18, 2.24, 24.53], [-1.05, 6.04, 24.53], [1.08, 2.92, 24.58], [-0.2, 2.1, 26.23], [2.35, 6.14, 26.29], [4.1, 2.95, 26.48], [4.42, 5.18, 26.41], [-0.64, 5.9, 28.01], [1.03, 3.19, 27.63], [1.42, 5.27, 28.17], [2.89, 2.24, 28.29], [0.04, 11.36, 7.53], [2.18, 8.4, 7.62], [0.43, 0.24, 8.32], [0.31, 9.33, 8.21], [-1.05, 8.31, 9.58], [0.96, 12.07, 9.52], [3.18, 9.05, 9.6], [3.16, 11.35, 9.67], [-2.13, 12.01, 11.45], [-0.05, 9.11, 11.48], [-0.01, 11.39, 11.48], [2.11, 8.29, 11.5], [3.14, 11.33, 13.35], [-1.05, 8.34, 13.37], [0.99, 12.13, 13.38], [3.23, 8.98, 13.4], [2.12, 8.33, 15.19], [-2.18, 12.13, 15.2], [-0.02, 9.1, 15.24], [-0.03, 11.36, 15.25], [1.08, 12.02, 17.04], [3.14, 9.1, 17.06], [3.19, 11.38, 17.07], [-1.1, 8.29, 17.09], [-0.06, 11.33, 18.93], [2.15, 8.34, 18.95], [-2.21, 12.13, 18.96], [0.03, 8.98, 18.99], [-1.08, 8.33, 20.77], [1.02, 12.13, 20.78], [3.18, 9.1, 20.83], [3.17, 11.36, 20.84], [-2.12, 12.02, 22.62], [-0.06, 9.1, 22.65], [-0.01, 11.38, 22.65], [2.1, 8.29, 22.68], [3.08, 11.29, 24.48], [-1.0, 8.32, 24.51], [0.88, 12.08, 24.69], [3.29, 8.97, 24.55], [2.24, 8.4, 26.41], [4.14, 11.92, 26.39], [0.14, 9.26, 26.21], [-0.09, 11.43, 26.64], [2.9, 0.01, 28.79], [3.58, 9.47, 27.91], [2.94, 11.63, 28.3], [-0.78, 8.17, 28.04], [2.99, 2.79, 52.96], [2.96, 11.6, 52.66], [4.14, 1.24, 52.56], [-1.65, 12.03, 51.79], [-0.02, 1.8, 52.17], [0.35, 11.9, 51.64], [2.0, 10.09, 51.33], [4.25, 10.36, 50.76], [4.2, 1.87, 50.5], [-0.26, 2.51, 50.26], [1.64, 3.16, 49.91], [0.59, 0.65, 49.8], [2.81, 0.65, 49.53], [2.07, 11.19, 49.31], [4.04, 11.26, 48.47], [5.78, 3.13, 48.34], [0.98, 9.87, 47.99], [3.08, 1.94, 47.88], [-0.22, 11.52, 47.85], [6.03, 0.66, 46.87], [2.73, 10.24, 46.85], [4.83, 2.3, 46.75], [1.22, 3.0, 46.3], [1.73, 0.9, 46.23], [3.72, 0.96, 45.48], [3.07, 11.47, 45.16], [-1.15, 11.56, 44.89], [5.27, 3.01, 44.84], [-0.31, 9.76, 44.4], [1.65, 10.31, 44.01], [1.51, 1.84, 43.79], [3.75, 2.01, 43.6], [5.36, 0.42, 43.27], [-0.75, 10.5, 42.53], [0.86, 0.38, 42.48], [1.96, 11.08, 41.99], [2.89, 0.62, 41.83], [4.02, 3.05, 41.82], [3.85, 11.56, 40.92], [0.77, 1.85, 40.91], [-0.49, 3.53, 40.76], [2.81, 2.09, 40.27], [1.1, 10.18, 40.23], [4.71, 2.06, 39.48], [6.33, 0.46, 39.15], [2.16, 0.63, 38.96], [-1.3, 10.37, 38.74], [0.67, 10.92, 38.35], [2.59, 11.59, 37.91], [2.61, 3.05, 37.87], [4.79, 3.14, 37.6], [-0.05, 1.52, 37.27], [1.94, 1.58, 36.52], [0.24, 11.61, 36.45], [5.25, 0.18, 36.0], [4.03, 10.44, 35.9], [4.04, 1.82, 35.88], [1.73, 3.06, 34.83], [0.58, 0.56, 34.84], [-0.63, 10.83, 34.78], [2.11, 11.55, 34.42], [3.85, 3.33, 34.29], [-0.58, 3.35, 33.46], [0.95, 1.73, 33.12], [3.28, 1.87, 32.83], [-0.16, 11.59, 32.9], [1.8, 12.14, 32.49], [6.0, 0.38, 31.97], [2.29, 10.25, 32.22], [-1.53, 10.61, 31.51], [1.22, 2.53, 31.13], [3.62, 0.56, 30.54], [3.21, 2.62, 30.78], [-0.13, 1.17, 29.94], [5.16, 2.86, 30.32], [-0.82, 11.71, 29.73], [1.89, 8.85, 52.96], [4.07, 5.53, 52.66], [3.04, 7.3, 52.56], [-0.55, 5.96, 51.79], [-1.12, 7.87, 52.17], [1.45, 5.83, 51.64], [3.11, 4.02, 51.33], [5.36, 4.3, 50.76], [3.1, 7.93, 50.5], [-1.37, 8.57, 50.26], [0.53, 9.22, 49.91], [-0.51, 6.72, 49.8], [1.7, 6.72, 49.53], [3.18, 5.12, 49.31], [5.14, 5.19, 48.47], [4.68, 9.19, 48.34], [2.09, 3.8, 47.99], [1.97, 8.01, 47.88], [0.88, 5.45, 47.85], [4.93, 6.73, 46.87], [3.84, 4.17, 46.85], [3.72, 8.36, 46.75], [0.11, 9.07, 46.3], [0.63, 6.96, 46.23], [2.62, 7.03, 45.48], [4.18, 5.41, 45.16], [-0.05, 5.49, 44.89], [4.17, 9.08, 44.84], [0.79, 3.69, 44.4], [2.76, 4.24, 44.01], [0.41, 7.91, 43.79], [2.64, 8.08, 43.6], [4.25, 6.49, 43.27], [0.35, 4.44, 42.53], [-0.25, 6.45, 42.48], [3.06, 5.01, 41.99], [1.79, 6.69, 41.83], [2.91, 9.12, 41.82], [4.95, 5.49, 40.92], [-0.33, 7.92, 40.91], [-1.6, 9.6, 40.76], [1.71, 8.16, 40.27], [2.21, 4.11, 40.23], [3.61, 8.13, 39.48], [5.22, 6.53, 39.15], [1.05, 6.69, 38.96], [-0.19, 4.31, 38.74], [1.78, 4.85, 38.35], [3.69, 5.52, 37.91], [1.51, 9.12, 37.87], [3.69, 9.21, 37.6], [-1.15, 7.59, 37.27], [0.83, 7.65, 36.52], [1.34, 5.54, 36.45], [4.14, 6.25, 36.0], [5.13, 4.37, 35.9], [2.94, 7.88, 35.88], [0.57, 9.18, 34.9], [-0.48, 6.58, 34.88], [0.5, 4.7, 34.76], [3.2, 5.41, 34.38], [2.69, 9.43, 34.29], [-1.72, 9.53, 33.45], [-0.27, 7.9, 33.28], [1.94, 7.83, 32.99], [0.92, 5.32, 32.77], [2.81, 6.03, 32.46], [4.78, 6.66, 32.22], [3.59, 4.29, 31.86], [-0.6, 4.48, 31.5], [-0.09, 8.83, 31.23], [2.54, 6.89, 30.59], [1.9, 8.73, 31.03], [4.7, 7.51, 30.28], [3.66, 9.35, 30.22], [5.23, 5.58, 29.7]], "largest_force_eV_per_A": 0.021}, "notes_on_the_results": {"warnings": ["The slab of In₄Sn₃O₁₂ carries a field, by which its levels are put 0.20 eV lower at the interface than in its middle. The values are less sure for that.", "In r²SCAN's narrower gaps the two crystals' bands overlap, so charge that passes between them may make the offsets too small."]}, "run_times": ["structure search with the learned potential PET-MAD and D3 (248 atoms): 1,000 s on 16 vCPUs (AMD EPYC).", "r²SCAN+rVV10 potentials and edges of a bulk crystal in our DFT code, 2 runs (12 to 38 atoms): 14 to 20 s each on 16 vCPUs (AMD EPYC).", "HSE06 band edges of a bulk crystal in our DFT code (12 atoms): 51 s on 16 vCPUs (AMD EPYC).", "HSE06 band edges of a bulk crystal in our DFT code (38 atoms): 17 s on 60 vCPUs (AMD EPYC).", "r²SCAN+rVV10 relaxation of a slab in our DFT code, 7 runs (96 to 248 atoms): 158 to 1,393 s each on 16 vCPUs (Intel Xeon).", "r²SCAN+rVV10 single point of a slab in our DFT code, 7 runs (96 to 248 atoms): 84 to 1,077 s each on 16 vCPUs (Intel Xeon)."]}